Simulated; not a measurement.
{"material": "P-3m1 Ag₂F(01-11) on Cc Cu₂SiS₃(010)", "family": "metals on semiconductors and insulators", "design": {"substrate": "Cu2SiS3", "film": "Ag2F", "fit": 1}, "method": "One abrupt interface between two stoichiometric slabs in vacuum, at 0 K, with the film strained to the substrate. Indices are on the axes of each space group's standard setting. Each crystal was relaxed beforehand in r²SCAN+rVV10 in VASP. The learned potential PET-MAD ranked its faces and endings, and with D3 chose the arrangement, and but for magnetic metals and some other magnets set the film's thinning and inner displacements and each slab's far face, which DFT holds as they are. r²SCAN+rVV10 in our DFT code (PAW, 480 eV, dipole correction) relaxed up to 6 Å on each side of the interface, and the same atoms of each slab alone, for up to three pairs of endings. The values are those of the pair with the highest work of separation less the cost of its two cuts, which is the potential's less what the bare slabs gain in DFT. Band edges are those of the unstrained bulk crystals in HSE06, plus any spin–orbit shift from r²SCAN in VASP, lined up by the atoms' potentials in each slab's middle, and followed to the interface along any field there.", "check_against_measurements": {"summary": "The barriers were compared with published measurements on 249 pairs, whatever face was measured and with a pair's two barriers related by its measured gap, and were 0.45 eV off for electrons and 0.53 for holes (root mean square), with the largest misses on wide gaps. Their differences between two substrates under one metal beat predicting none, though for electrons only narrowly without the gaps of over 5 eV, but those between two metals on one substrate didn't: they were 0.44 eV off against 0.38, though 70% of those measured at 0.2 eV or more had the right sign. The works were compared with those of 62 pairs, mostly from liquid drops on ceramics or glass and then raised by 28% (the median by which the solid metals' calculated surface energies exceed their liquids' measured surface tensions), and were 0.76 J/m² too high on average, most of all on nitrides, SiC and diamond, and their differences were worse than predicting none (1.04 against 0.54 J/m²). The dipole is unchecked. Where two metals' barriers were calculated to differ by 0.65 eV or more, the measured difference was typically a third of that, so a ranking of metals is the calculation's, and may not hold in real contacts. The 25 electron barriers that were calculated at 0.6 eV or less, with 1.5 eV or more for holes, were 0.5 eV too low on average. About a fifth of the library was added after this comparison: most of its magnets, ordered alloys and semimetals, every crystal of over 24 atoms, and those with Pr, Nd or a noble gas. Eleven electron barriers with those metals, seven of them Cr's, were then 0.77 eV off, or 0.43 without Cr on BN, which was 2.2 eV too low. Three more were stopped unfinished.", "properties": {"electron barrier": {"bar": "missed, with an error in a change of substrate of 0.63 eV, against a bar of 0.40 and 1.31 for predicting no change", "least_change_taken_as_resolved": "0.65 eV"}, "hole barrier": {"bar": "missed, with an error in a change of substrate of 0.80 eV, against a bar of 0.40 and 1.71 for predicting no change", "least_change_taken_as_resolved": "0.8 eV"}}, "failed": {"a barrier's change between two metals on one substrate": "an error of 0.44 eV, against a bar of 0.40 and 0.38 for predicting no change", "work of separation": "an error in a change of 1.04 J/m², against a bar of 0.45 and 0.54 for predicting no change"}}, "known_limit": "Against measurements of liquid metals on crystals with a gap, this method's works of separation did worse than predicting no change. They are those of ideal, clean faces, and can be many times the measured ones, above all on diamond, SiC and nitrides. Our DFT code often warns that a k-mesh, which is shifted off Γ, lacks the crystal's symmetry. For 107 bulk crystals with that warning, the HSE06 gaps were within 0.1 eV of VASP's. Its effect on the slabs is untested.", "warnings": ["Nothing tests how far the two crystals would react in time, or whether this interface could be grown. Other faces, endings or oxygen contents can give very different values."], "caution": "Some of these results are doubtful; see the notes after them.", "substrate": {"formula": "Cu2SiS3", "space_group": "Cc", "lattice_lengths_A": [6.284, 11.067, 6.266], "face": "(010)", "cells_in_the_ending": 1, "outer_planes_before_relaxing": "CuSiS₂, Cu₂S₂ at 1.9 Å", "on_the_relaxed_bare_face": "each element's outermost atom lies at a depth of 0.0 Å for S, 0.9 Å for Cu and 0.9 Å for Si", "hse06_gap_eV": 2.51, "r2scan_rvv10_gap_without_spin_orbit_coupling_eV": 1.66, "spin_orbit_coupling_included": true, "bare_ionisation_energy_eV": 6.07, "bare_electron_affinity_eV": 3.56}, "film": {"formula": "Ag2F", "space_group": "P-3m1", "lattice_lengths_A": [2.97, 2.97, 5.714], "face": "(01-11)", "cells_in_the_ending": 1, "outer_planes_before_relaxing": "Ag₂F, Ag₂F at 2.4 Å", "on_the_relaxed_bare_face": "each element's outermost atom lies at a depth of 0.0 Å for F and 0.2 Å for Ag", "note": "The lattice lengths are the unstrained crystal's, and the bare levels the strained film's.", "bare_work_function_eV": 4.72}, "fit": "4 cells of Ag₂F(01-11) on 2 of Cu₂SiS₃(010), with [1-213] along [100], in 74.8 Å² and 156 atoms; the film is strained by +3.3% and −2.8% in the plane and +0.5% along its normal", "values": {"electron_barrier_eV": 1.7, "hole_barrier_eV": 0.81, "work_of_separation_J_per_m2": 1.07, "shortest_distance_across_A": 1.62, "interface_dipole_eV": -0.53}, "standard_errors": {}, "definitions": {"electron_barrier_eV": "The substrate's conduction edge less the Fermi level.", "hole_barrier_eV": "The Fermi level less the substrate's valence edge.", "work_of_separation_J_per_m2": "The energy to part the interface into two relaxed slabs, with the film still strained.", "shortest_distance_across_A": "The shortest distance between an atom of the substrate and one of the film.", "interface_dipole_eV": "How far joining raises the film's levels against the substrate's, from where a common vacuum level puts them."}, "search": ["the learned potential PET-MAD, with D3's dispersion, relaxed 32 placings, and has a work of separation of 1.09 J/m² for this one", "Cu₂SiS₃ ends, before relaxing and in one cell of its face, in CuSiS₂, Cu₂S₂ at 1.9 Å", "Ag₂F ends, before relaxing and in one cell of its face, in Ag₂F, Ag₂F at 2.4 Å"], "other_endings": [], "bonding": "shortest distance across 1.62 Å (F–Si, the film's atom first); contacts within 1.17 times their covalent radii and 0.7 Å of both atoms' shortest: F–Si 1.3 per nm² at 1.62 Å, Ag–Si 1.3 per nm² at 2.46 Å, Ag–S 6.7 per nm² at 2.52–2.82 Å, Ag–Cu 2.7 per nm² at 2.87–2.97 Å", "structure": {"cell_A": [[-1.976, 5.966, 0.0], [-10.557, -5.966, 0.0], [0.0, 0.0, 46.08]], "symbols": "S S Si Cu S Cu Cu S Cu Si S S S S Si Cu S Cu Cu S Cu Si S S S S Si Cu S Cu Cu S Cu Si S S S S Si Cu S Cu Cu S Cu Si S S S S Si Cu S Cu Cu S Cu Si S S S S Si Cu S Cu Cu S Cu Si S S S S Si Cu S Cu Cu S Cu Si S S S S Si Cu S Cu Cu S Cu Si S S Ag F Ag Ag F Ag Ag F Ag Ag F Ag Ag F Ag Ag F Ag Ag F Ag Ag F Ag Ag F Ag Ag F Ag Ag F Ag Ag F Ag Ag F Ag Ag F Ag Ag F Ag Ag F Ag Ag F Ag Ag F Ag Ag F Ag Ag F Ag", "substrate_atoms": 96, "positions_from_the_learned_potential_A": [[-6.14, 2.33, 6.68], [-2.2, -0.77, 6.81], [-4.51, 3.28, 7.52], [-6.66, 0.33, 7.55], [-3.07, 2.32, 8.69], [-11.34, -3.0, 8.66], [-3.07, -0.01, 8.78], [-5.26, -0.7, 8.96], [-4.1, 2.99, 10.6], [-6.17, 0.13, 10.65], [-6.26, 2.23, 10.69], [-2.0, -0.66, 10.76], [-5.13, -0.67, 12.44], [-3.14, 2.23, 12.54], [-3.05, 0.14, 12.54], [-5.28, -2.98, 12.57], [-2.16, -0.69, 14.25], [-0.01, 0.01, 14.31], [-4.13, 3.0, 14.43], [-6.28, 2.29, 14.5], [-3.13, 0.01, 16.17], [-5.19, -2.84, 16.2], [-5.28, -0.75, 16.21], [-2.99, 2.32, 16.3], [-6.12, 2.32, 17.98], [-2.15, -0.75, 18.07], [-4.04, 3.12, 18.08], [-6.27, 0.01, 18.11], [-3.15, 2.29, 19.78], [-1.0, 3.0, 19.85], [-3.15, 0.01, 19.96], [-5.29, -0.69, 20.03], [-4.12, 2.99, 21.7], [-6.18, 0.14, 21.73], [-6.27, 2.23, 21.74], [-2.0, -0.67, 21.83], [-5.14, -0.67, 23.52], [-3.17, 2.22, 23.61], [-3.05, 0.12, 23.64], [-7.22, 2.98, 23.68], [-2.14, -0.72, 25.33], [-10.56, -5.91, 25.42], [-4.14, 2.94, 25.54], [-6.3, 2.32, 25.62], [-3.34, 0.24, 26.98], [-5.27, -2.87, 27.38], [-5.32, -0.74, 27.28], [-3.01, 2.41, 27.46], [-10.43, -3.64, 6.68], [-8.46, -0.77, 6.81], [-8.8, -2.68, 7.52], [-0.4, 0.33, 7.55], [-7.36, -3.64, 8.69], [-7.05, 2.97, 8.66], [-9.34, -0.01, 8.78], [-11.53, -0.7, 8.96], [-8.39, -2.97, 10.6], [-10.46, -5.84, 10.65], [-10.55, -3.74, 10.69], [-8.26, -0.66, 10.76], [-11.4, -0.67, 12.44], [-7.43, -3.73, 12.54], [-9.31, 0.14, 12.54], [-11.54, -2.98, 12.57], [-8.43, -0.69, 14.25], [-6.28, 0.01, 14.31], [-8.42, -2.97, 14.43], [-10.57, -3.67, 14.5], [-9.4, 0.01, 16.17], [-11.46, -2.84, 16.2], [-11.55, -0.75, 16.21], [-7.28, -3.65, 16.3], [-10.41, -3.65, 17.98], [-8.41, -0.75, 18.07], [-8.33, -2.84, 18.08], [-10.56, -5.96, 18.11], [-7.44, -3.67, 19.78], [-5.29, -2.97, 19.85], [-9.41, 0.01, 19.96], [-11.56, -0.69, 20.03], [-8.41, -2.98, 21.7], [-10.47, -5.82, 21.73], [-10.56, -3.73, 21.74], [-8.27, -0.67, 21.83], [-11.41, -0.65, 23.52], [-7.4, -3.74, 23.59], [-9.31, 0.13, 23.62], [-1.07, 3.05, 23.55], [-8.41, -0.72, 25.31], [-6.27, 0.09, 25.4], [-8.41, -3.04, 25.51], [-10.59, -3.64, 25.4], [-9.68, 0.35, 26.82], [-1.04, 3.08, 27.07], [-11.56, -0.78, 27.3], [-7.35, -3.52, 27.46], [-9.88, -1.34, 39.2], [-9.6, 0.99, 39.4], [-9.97, -4.13, 39.12], [-9.0, 0.16, 36.88], [-9.33, -4.97, 36.82], [-9.09, -2.6, 36.78], [-10.8, 0.26, 34.54], [-8.53, -3.34, 34.48], [-10.87, -2.46, 34.42], [-7.86, -4.07, 32.29], [-10.57, -3.11, 32.16], [-10.1, -0.79, 32.02], [-9.56, -3.97, 30.2], [-10.77, -3.56, 28.28], [-9.18, 0.67, 29.7], [-7.24, 0.15, 39.2], [-6.96, 2.48, 39.4], [-7.33, -2.64, 39.12], [-6.36, 1.65, 36.88], [-6.69, -3.48, 36.82], [-6.45, -1.11, 36.78], [-8.16, 1.75, 34.54], [-5.89, -1.85, 34.48], [-8.23, -0.97, 34.42], [-5.31, -2.61, 32.17], [-7.74, -1.73, 32.17], [-7.35, 0.61, 32.09], [-7.16, -2.46, 29.89], [-9.56, -1.64, 29.83], [-6.5, 2.17, 29.54], [-4.6, 1.64, 39.2], [-4.32, 3.98, 39.4], [-4.69, -1.15, 39.12], [-3.72, 3.14, 36.88], [-4.05, -1.99, 36.82], [-3.81, 0.38, 36.78], [-5.52, 3.25, 34.54], [-3.25, -0.36, 34.48], [-5.59, 0.52, 34.42], [-2.73, -1.08, 32.07], [-5.03, -0.29, 32.16], [-4.78, 2.11, 32.08], [-4.55, -1.07, 29.78], [-6.96, -0.12, 29.87], [-3.89, 3.66, 29.61], [-1.96, 3.13, 39.2], [-12.24, -0.5, 39.4], [-2.05, 0.34, 39.12], [-11.64, -1.33, 36.88], [-1.41, -0.49, 36.82], [-1.17, 1.87, 36.78], [-2.88, 4.74, 34.54], [-0.61, 1.13, 34.48], [-2.95, 2.01, 34.42], [-10.69, -5.54, 32.22], [-2.41, 1.3, 32.05], [-2.24, 3.63, 32.03], [-2.07, 0.44, 29.64], [-4.32, 1.27, 29.93], [-12.04, -0.71, 29.79]], "relaxed_positions_A": [[-6.14, 2.33, 6.68], [-2.2, -0.77, 6.81], [-4.51, 3.28, 7.52], [-6.66, 0.33, 7.55], [-3.07, 2.32, 8.69], [-11.34, -3.0, 8.66], [-3.07, -0.01, 8.78], [-5.26, -0.7, 8.96], [-4.1, 2.99, 10.6], [-6.17, 0.13, 10.65], [-6.26, 2.23, 10.69], [-2.0, -0.66, 10.76], [-5.13, -0.67, 12.44], [-3.14, 2.23, 12.54], [-3.05, 0.14, 12.54], [-5.28, -2.98, 12.57], [-2.16, -0.69, 14.25], [-0.01, 0.01, 14.31], [-4.13, 3.0, 14.43], [-6.28, 2.29, 14.5], [-3.13, 0.01, 16.17], [-5.19, -2.84, 16.2], [-5.28, -0.75, 16.21], [-2.99, 2.32, 16.3], [-6.12, 2.32, 17.98], [-2.15, -0.75, 18.07], [-4.04, 3.12, 18.08], [-6.27, 0.01, 18.11], [-3.15, 2.29, 19.78], [-1.0, 3.0, 19.85], [-3.15, 0.01, 19.96], [-5.29, -0.69, 20.03], [-4.12, 2.99, 21.7], [-6.18, 0.14, 21.73], [-6.27, 2.23, 21.74], [-2.0, -0.67, 21.83], [-5.14, -0.66, 23.52], [-3.17, 2.23, 23.62], [-3.05, 0.13, 23.62], [-7.25, 2.99, 23.66], [-2.16, -0.72, 25.33], [-10.58, -5.92, 25.41], [-4.16, 2.94, 25.54], [-6.31, 2.33, 25.61], [-3.38, 0.27, 26.98], [-5.25, -2.87, 27.39], [-5.36, -0.73, 27.28], [-3.03, 2.41, 27.47], [-10.43, -3.64, 6.68], [-8.46, -0.77, 6.81], [-8.8, -2.68, 7.52], [-0.4, 0.33, 7.55], [-7.36, -3.64, 8.69], [-7.05, 2.97, 8.66], [-9.34, -0.01, 8.78], [-11.53, -0.7, 8.96], [-8.39, -2.97, 10.6], [-10.46, -5.84, 10.65], [-10.55, -3.74, 10.69], [-8.26, -0.66, 10.76], [-11.4, -0.67, 12.44], [-7.43, -3.73, 12.54], [-9.31, 0.14, 12.54], [-11.54, -2.98, 12.57], [-8.43, -0.69, 14.25], [-6.28, 0.01, 14.31], [-8.42, -2.97, 14.43], [-10.57, -3.67, 14.5], [-9.4, 0.01, 16.17], [-11.46, -2.84, 16.2], [-11.55, -0.75, 16.21], [-7.28, -3.65, 16.3], [-10.41, -3.65, 17.98], [-8.41, -0.75, 18.07], [-8.33, -2.84, 18.08], [-10.56, -5.96, 18.11], [-7.44, -3.67, 19.78], [-5.29, -2.97, 19.85], [-9.41, 0.01, 19.96], [-11.56, -0.69, 20.03], [-8.41, -2.98, 21.7], [-10.47, -5.82, 21.73], [-10.56, -3.73, 21.74], [-8.27, -0.67, 21.83], [-11.42, -0.65, 23.52], [-7.42, -3.74, 23.61], [-9.31, 0.13, 23.61], [-1.05, 3.03, 23.56], [-8.42, -0.71, 25.32], [-6.28, 0.09, 25.39], [-8.42, -3.03, 25.53], [-10.59, -3.64, 25.43], [-9.68, 0.34, 26.86], [-1.05, 3.09, 27.08], [-11.57, -0.77, 27.3], [-7.35, -3.53, 27.47], [-9.88, -1.33, 39.19], [-9.6, 1.0, 39.4], [-9.97, -4.12, 39.12], [-9.0, 0.17, 36.88], [-9.33, -4.96, 36.82], [-9.09, -2.59, 36.78], [-10.8, 0.27, 34.54], [-8.53, -3.33, 34.48], [-10.87, -2.45, 34.42], [-7.85, -4.08, 32.28], [-10.57, -3.12, 32.16], [-10.11, -0.79, 32.01], [-9.54, -3.97, 30.2], [-10.82, -3.56, 28.32], [-9.2, 0.68, 29.67], [-7.24, 0.16, 39.19], [-6.96, 2.49, 39.4], [-7.33, -2.63, 39.12], [-6.36, 1.66, 36.88], [-6.69, -3.47, 36.82], [-6.45, -1.1, 36.78], [-8.16, 1.76, 34.54], [-5.89, -1.84, 34.48], [-8.23, -0.96, 34.42], [-5.31, -2.62, 32.14], [-7.76, -1.72, 32.19], [-7.35, 0.62, 32.09], [-7.14, -2.45, 29.89], [-9.57, -1.66, 29.82], [-6.46, 2.14, 29.53], [-4.6, 1.65, 39.19], [-4.32, 3.99, 39.4], [-4.69, -1.14, 39.12], [-3.72, 3.15, 36.88], [-4.05, -1.98, 36.82], [-3.81, 0.39, 36.78], [-5.52, 3.26, 34.54], [-3.25, -0.35, 34.48], [-5.6, 0.53, 34.42], [-2.73, -1.08, 32.06], [-5.05, -0.29, 32.19], [-4.77, 2.12, 32.1], [-4.53, -1.1, 29.77], [-6.98, -0.12, 29.88], [-3.89, 3.66, 29.6], [-1.96, 3.14, 39.19], [-12.24, -0.49, 39.4], [-2.05, 0.35, 39.12], [-11.64, -1.32, 36.88], [-1.41, -0.48, 36.82], [-1.17, 1.88, 36.78], [-2.88, 4.75, 34.54], [-0.61, 1.14, 34.48], [-2.96, 2.02, 34.42], [-10.67, -5.54, 32.21], [-2.39, 1.29, 32.05], [-2.25, 3.65, 32.02], [-2.07, 0.46, 29.63], [-4.3, 1.24, 29.96], [-12.04, -0.72, 29.78]], "largest_force_eV_per_A": 0.028}, "notes_on_the_results": {"warnings": ["The joined cell has rearranged, moving an atom of F in Ag₂F by 2.1 Å, and another search could end elsewhere.", "The crystals have begun to react or mix, and the values include that. These atoms have lost at least half of their shortest bonds to their own crystal, and are bonded to the other: 1 F of Ag₂F (from Ag to Si)."]}, "run_times": ["structure search with the learned potential PET-MAD and D3 (156 atoms): 390 s on 16 vCPUs (AMD EPYC).", "r²SCAN+rVV10 potentials and edges of a bulk crystal in our DFT code (12 atoms): 11 s on 16 vCPUs (AMD EPYC).", "HSE06 band edges of a bulk crystal in our DFT code (12 atoms): 19 s on 16 vCPUs (AMD EPYC).", "r²SCAN+rVV10 relaxation of a slab in our DFT code, 3 runs (60 to 156 atoms): 73 to 1,017 s each on 16 vCPUs (AMD EPYC, Intel Xeon).", "r²SCAN+rVV10 single point of a slab in our DFT code (156 atoms): 292 s on 60 vCPUs (Intel Xeon).", "r²SCAN+rVV10 single point of a slab in our DFT code, 2 runs (60 to 96 atoms): 98 to 172 s each on 16 vCPUs (AMD EPYC)."]}